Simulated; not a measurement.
{"formula": "FrRbBr2", "space_group": "R-3m", "property": "effective masses", "method": {"name": "r²SCAN+rVV10 without spin–orbit coupling or phonons, as the bare bands' conductivity masses, averaged over each edge's carriers at 300 K", "program": "The DFT code and BoltzTraP2 26.3.1"}, "notes": ["A carrier's mass is the harmonic mean over directions.", "The distance to the next band is the least at one k-point, among the states within 0.1 eV of the edge.", "Spin–orbit coupling on its heavy atoms can change the masses markedly.", "The remaining notes are on the crystal's structure and ground state.", "Rough estimates, from structures that learned potentials relaxed, put some other structures of this formula higher, and DFT didn't calculate them.", "Nearly all the compounds of Fr from which the hull is built are copies of like elements' compounds, so a missing competing phase is likelier than usual.", "The gap of a halide in r²SCAN+rVV10 is typically 25 to 35% too narrow, by our tests.", "With spin–orbit coupling a gap in r²SCAN+rVV10 is usually too narrow, so it needn't be nearer the real one than the gap without."], "caution": "Some of these results are doubtful; see the notes after them.", "values": {"electron_mass_mₑ": 0.36, "electron_masses_by_direction_mₑ": {"in the ab plane": 0.36, "along c": 0.37}, "electron_density_of_states_mass_mₑ": 0.36, "effective_density_of_conduction_states_at_300_K_per_cm3": 5.4e+18, "conduction_bottom_at": "Γ", "distance_to_the_next_conduction_band_eV": 2.07, "hole_mass_mₑ": 4.0, "hole_masses_by_direction_mₑ": {"in the ab plane": 4.1, "along c": 3.6}, "hole_density_of_states_mass_mₑ": 9.6, "effective_density_of_valence_states_at_300_K_per_cm3": 7.4e+20, "valence_top_at": "Γ", "distance_to_the_next_valence_band_eV": 0.0}, "structure": {"cell": {"a": 4.989, "c": 24.927}, "sites": [["Fr", "3a", 0, 0, 0], ["Rb", "3b", 0, 0, 0.5], ["Br", "6c", 0, 0, 0.2426]], "relaxed_in": "r²SCAN+rVV10", "starting_structure": "a guess, made by putting other elements into another crystal's structure, with its cell estimated from like compounds, by learned potentials and a fit to DFT's volumes"}, "ground_state": {"method": "r²SCAN+rVV10", "program": "dft", "energy_above_hull_meV_per_atom": 34, "magnetic_order": "none"}, "notes_on_the_results": {"on_the_method": {"known_error": "We have no test on bands as narrow as its holes', whose masses depend strongly on the functional, and whose real carriers often hop as small polarons, while in our tests the electrons' masses of 12 semiconductors were 8% off HSE06's."}}, "run_times": {"this_property": ["r²SCAN+rVV10 single point with band energies, 2 runs (4 atoms, 64 k-points): 18 s (bands at 23 k-points) and 20 s (bands at 42 k-points) on 4 vCPUs (Intel Xeon).", "r²SCAN+rVV10 single point with band energies, 4 runs (4 atoms, 64 k-points): from 9 s (bands at 242 k-points) to 16 s (bands at 252 k-points) on 16 vCPUs (Intel Xeon), summing to 46 s.", "BoltzTraP2, band interpolation and Boltzmann transport (4 atoms, 6 bands, 535 irreducible k-points): 23 s on 4 vCPUs (AMD EPYC).", "Together these used 16 vCPU-minutes."]}}